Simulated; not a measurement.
{"formula": "Sr2ZnAs2", "space_group": "Ibam", "property": "band gap", "method": {"name": "HSE06, without phonons or spin–orbit coupling, but for the values that name the coupling", "program": "dft", "known_error": "In our tests on 150 semiconductors to which it gave 1 to 4 eV, HSE06 missed the measured gap by 0.3 eV on average, and was up to about 1 eV too narrow in ionic ones."}, "notes": ["In our tests on 16 gaps under 4 eV, HSE06 with the coupling was 0.2 eV narrower than measured on average, and it can be 1 eV narrower in an ionic crystal.", "Coordinates of k are in the reciprocal axes of the conventional cell."], "structure": {"cell": {"a": 6.569, "b": 12.768, "c": 6.334}, "sites": [["Sr", "8j", 0.1949, 0.3605, 0], ["Zn", "4a", 0, 0, 0.25], ["As", "8j", 0.2118, 0.1131, 0]], "relaxed_in": "r²SCAN+rVV10", "starting_structure": "a guess, made by putting other elements into another crystal's structure, and relaxing or resizing it with learned potentials"}, "values": {"band_gap_eV": 1.13, "gap_type": "indirect", "valence_top_at": "Γ", "conduction_bottom_at": "zone-boundary point k = (0, 1, 0)", "least_direct_gap_eV": 1.49, "least_direct_gap_at": "zone-boundary point k = (0, 1, 0)", "band_gap_with_spin_orbit_eV": 1.05}, "ground_state": {"method": "r²SCAN+rVV10", "program": "dft", "energy_above_hull_meV_per_atom": 0, "band_gap_eV": 0.81, "magnetic_order": "none"}, "notes_on_the_results": {"notes": ["The gap with spin–orbit coupling is HSE06's, less the 0.08 eV that the coupling takes from the gap in r²SCAN on this structure."]}, "run_times": {"this_property": ["HSE06 single point with band energies (10 atoms, 75 k-points, bands at 2 k-points): 32 s on 16 vCPUs (AMD EPYC).", "r²SCAN single point, 2 runs (10 atoms): 7 s (32 k-points) and 13 s (147 k-points) on 4 vCPUs (AMD EPYC).", "r²SCAN single point with band energies (10 atoms, 96 k-points, bands at 96 k-points): 11 s on 16 vCPUs (AMD EPYC).", "r²SCAN single point with band energies (10 atoms, 96 k-points, bands at 8 k-points): 11 s on 4 vCPUs (AMD EPYC).", "r²SCAN+SOC single point with band energies (10 atoms, 72 k-points, with a search for the band edges over many further k-points): 14 s on 16 vCPUs (AMD EPYC).", "Together these used 17 vCPU-minutes.", "Of these, the runs added for a study of the band edges with spin–orbit coupling (methods run: r²SCAN, r²SCAN+SOC) used 8.7 vCPU-minutes.", "A calculation may also rest on runs that weren't added for it."]}}